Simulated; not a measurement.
{"formula": "Ra2ZnP2", "space_group": "Ibam", "property": "band gap", "method": {"name": "HSE06, without phonons or spin–orbit coupling, but for the values that name the coupling", "program": "dft", "known_error": "In our tests on 150 semiconductors to which it gave 1 to 4 eV, HSE06 missed the measured gap by 0.3 eV on average, and was up to about 1 eV too narrow in ionic ones."}, "notes": ["The change that spin–orbit coupling makes to the gap is from HSE06 made self-consistent with it.", "Coordinates of k are in the reciprocal axes of the conventional cell.", "The remaining notes are on the crystal's structure and ground state.", "Nearly all the compounds of Ra from which the hull is built are copies of like elements' compounds, so a missing competing phase is likelier than usual."], "values": {"band_gap_eV": 1.27, "gap_type": "indirect", "valence_top_at": "zone-boundary point k = (0.5, 0.5, 0)", "conduction_bottom_at": "zone-boundary point k = (0, 1, 0)", "least_direct_gap_eV": 1.45, "least_direct_gap_at": "zone-boundary point k = (0, 1, 0)", "band_gap_with_spin_orbit_eV": 1.29, "least_direct_gap_with_spin_orbit_eV": 1.36}, "structure": {"cell": {"a": 6.914, "b": 13.519, "c": 6.468}, "sites": [["Ra", "8j", 0.1915, 0.3595, 0], ["Zn", "4a", 0, 0, 0.25], ["P", "8j", 0.1922, 0.1023, 0]], "relaxed_in": "r²SCAN+rVV10", "starting_structure": "a guess, made by putting other elements into another crystal's structure, with its cell estimated from like compounds, by learned potentials and a fit to DFT's volumes"}, "ground_state": {"method": "r²SCAN+rVV10", "program": "dft", "energy_above_hull_meV_per_atom": 0, "band_gap_eV": 0.91, "band_gap_with_spin_orbit_eV": 0.93, "magnetic_order": "none"}, "run_times": {"this_property": ["HSE06 single point with band energies (10 atoms, 48 k-points, bands at 4 k-points): 23 s on 32 vCPUs (Intel Xeon).", "HSE06 single point with band energies (10 atoms, 16 k-points, bands at 1 k-point): 7 s on 16 vCPUs (AMD EPYC).", "HSE06+SOC single point with band energies (10 atoms, 16 k-points, bands at 1 k-point): 4.6 min on 32 vCPUs (AMD EPYC).", "Together these used 2.7 vCPU-hours."]}}